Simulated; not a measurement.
{"series": "On oxides, Htfac hands one tfac to a metal atom, while the rest of it bonds to an O atom", "what_changes": "the surface", "about": "These values are gathered from the members' own records, and the series may have further members that aren't given here. A pair of members is compared in the methods that have both. The methods disagree on it if two put it in opposite orders, each by more than any stated margin, and it's otherwise too close to tell if one is within that margin. Signs are counted likewise. A percentage is null where the mean size is within the margin. Agreement between methods doesn't show that they're right.", "quantities": [{"quantity": "the barrier from the lowest earlier minimum on the surface to the saddle, in eV", "methods_and_checks": ["A model of a step in thermal atomic layer etching. Materials and reagents are varied systematically, so this pair needn't be a known or workable etch. A star marks what is bound to the surface. Each gas is the one written molecule, though some would condense or form dimers, as those of Al and Ga do strongly. Plane-wave PAW DFT on slabs in the DFT code, with no zero-point terms. A learned potential proposed the structures, r²SCAN+rVV10 converged them, and any other method is a single point on those. This sort of step hasn't been checked against measurements on surfaces. RPBE has no dispersion term, so can put a state that dispersion binds, as it does a large adsorbed molecule, far too high. The methods' agreement is therefore also counted without it. A search with twice the effort and another seed led DFT to a highest saddle or a product over 0.1 eV lower in 8 of 28 repeated cases (by up to 1.19 eV), and to another sort of outcome in 3. On bare oxides alone, it found a lower one in 4 of 7."], "members": [{"member": "amorphous SiO₂ with 1.4 free OH per nm²", "note": "O* + Htfac → O–H* + tfac*. tfac is trifluoroacetylacetonate. H goes to a bridging O of the same Si atom. No path was converged up to one of its minima, so a higher saddle may lie there. The reacting Si is in a strained three-membered ring, so it's probably more reactive than most of a silica surface. It's on the prepared surface, which can rebuild to a lower form. Its own record lists a doubt. It counts from the gas bound at another site.", "r²SCAN+rVV10": 1.53, "HSE06-D3(BJ)": 1.48, "rev-vdW-DF2": 1.46, "RPBE": 1.11, "ωB97M-V": 1.49}, {"member": "bare MgO(100)", "note": "O* + Htfac → O–H* + tfac*. tfac is trifluoroacetylacetonate. H goes to a bridging O of the same Mg atom. A path with no barrier was found."}, {"member": "bare amorphous HfO₂", "note": "O* + Htfac → O–H* + tfac*. tfac is trifluoroacetylacetonate. H goes to a bridging O that isn't bonded to that Hf atom. The path starts with the molecule's hydrogen bond already open. A path with no barrier was found."}, {"member": "bare bixbyite In₂O₃(111)", "note": "O* + Htfac → O–H* + tfac*. tfac is trifluoroacetylacetonate. H goes to a bridging O of the same In atom. A path with no barrier was found."}, {"member": "bare monoclinic HfO₂(-111)", "note": "O* + Htfac → O–H* + tfac*. tfac is trifluoroacetylacetonate. H goes to a bridging O of the same Hf atom. A path with no barrier was found."}, {"member": "bare monoclinic ZrO₂(-111)", "note": "O* + Htfac → O–H* + tfac*. tfac is trifluoroacetylacetonate. H goes to a bridging O of the same Zr atom. A path with no barrier was found."}, {"member": "bare rutile SnO₂(110)", "note": "O* + Htfac → O–H* + tfac*. tfac is trifluoroacetylacetonate. H goes to a bridging O that isn't bonded to that Sn atom. The path starts with the molecule's hydrogen bond already open. A path with no barrier was found."}, {"member": "bare rutile TiO₂(110)", "note": "O* + Htfac → O–H* + tfac*. tfac is trifluoroacetylacetonate. H goes to a bridging O that isn't bonded to that Ti atom. Its own record lists a doubt. It counts from the gas bound at another site.", "r²SCAN+rVV10": 0.26, "HSE06-D3(BJ)": 0.24, "rev-vdW-DF2": 0.24, "RPBE": 0.24, "ωB97M-V": 0.24}, {"member": "bare wurtzite ZnO(10-10)", "note": "O* + Htfac → O–H* + tfac*. tfac is trifluoroacetylacetonate. H goes to a bridging O of the same Zn atom. The H–O bond is already made at the path's start, and its forming may have a barrier. DFT also followed a path whose top lies 0.66 eV lower. Its path's highest saddle is another motion's."}, {"member": "bare α-MoO₃(010)", "note": "No reliable value was found."}, {"member": "bare β-Ga₂O₃(010)", "note": "O* + Htfac → O–H* + tfac*. tfac is trifluoroacetylacetonate. H goes to a bridging O of the same Ga atom. It's on the prepared surface, which can rebuild to a lower form. A path with no barrier was found."}], "agreement": {"margin": 0.03, "all methods but RPBE": {"on_each_member's_sign": {"agree": 2, "disagree": 0}, "on_each_pair's_order": {"agree": 1, "disagree": 0}}, "all methods": {"on_each_member's_sign": {"agree": 2, "disagree": 0}, "on_each_pair's_order": {"agree": 1, "disagree": 0}}, "HSE06-D3(BJ) against r²SCAN+rVV10": {"on_each_member's_sign": {"agree": 2, "disagree": 0}, "on_each_pair's_order": {"agree": 1, "disagree": 0}, "mean_difference": -0.035, "mean_absolute_difference_as_percent_of_the_mean_size": 3.9, "mean_absolute_difference_in_changes_between_members_as_percent_of_their_mean_size": 2.4}, "rev-vdW-DF2 against r²SCAN+rVV10": {"on_each_member's_sign": {"agree": 2, "disagree": 0}, "on_each_pair's_order": {"agree": 1, "disagree": 0}, "mean_difference": -0.045, "mean_absolute_difference_as_percent_of_the_mean_size": 5.0, "mean_absolute_difference_in_changes_between_members_as_percent_of_their_mean_size": 3.9}, "ωB97M-V against r²SCAN+rVV10": {"on_each_member's_sign": {"agree": 2, "disagree": 0}, "on_each_pair's_order": {"agree": 1, "disagree": 0}, "mean_difference": -0.03, "mean_absolute_difference_as_percent_of_the_mean_size": 3.4, "mean_absolute_difference_in_changes_between_members_as_percent_of_their_mean_size": 1.6}, "RPBE against r²SCAN+rVV10": {"on_each_member's_sign": {"agree": 2, "disagree": 0}, "on_each_pair's_order": {"agree": 1, "disagree": 0}, "mean_difference": -0.22, "mean_absolute_difference_as_percent_of_the_mean_size": 24.6, "mean_absolute_difference_in_changes_between_members_as_percent_of_their_mean_size": 31.5}}}, {"quantity": "the largest rise on the whole way from the reactants to the products, any desorption included, in eV", "methods_and_checks": ["A model of a step in thermal atomic layer etching. Materials and reagents are varied systematically, so this pair needn't be a known or workable etch. A star marks what is bound to the surface. Each gas is the one written molecule, though some would condense or form dimers, as those of Al and Ga do strongly. Plane-wave PAW DFT on slabs in the DFT code, with no zero-point terms. A learned potential proposed the structures, r²SCAN+rVV10 converged them, and any other method is a single point on those. This sort of step hasn't been checked against measurements on surfaces. RPBE has no dispersion term, so can put a state that dispersion binds, as it does a large adsorbed molecule, far too high. The methods' agreement is therefore also counted without it. A search with twice the effort and another seed led DFT to a highest saddle or a product over 0.1 eV lower in 8 of 28 repeated cases (by up to 1.19 eV), and to another sort of outcome in 3. On bare oxides alone, it found a lower one in 4 of 7."], "members": [{"member": "amorphous SiO₂ with 1.4 free OH per nm²", "note": "O* + Htfac → O–H* + tfac*. tfac is trifluoroacetylacetonate. H goes to a bridging O of the same Si atom. No path was converged up to one of its minima, so a higher saddle may lie there. The reacting Si is in a strained three-membered ring, so it's probably more reactive than most of a silica surface. It's on the prepared surface, which can rebuild to a lower form. Its own record lists a doubt. It counts from the gas bound at another site.", "r²SCAN+rVV10": 1.53, "HSE06-D3(BJ)": 1.48, "rev-vdW-DF2": 1.46, "RPBE": 1.18, "ωB97M-V": 1.49}, {"member": "bare MgO(100)", "note": "O* + Htfac → O–H* + tfac*. tfac is trifluoroacetylacetonate. H goes to a bridging O of the same Mg atom. A path with no barrier was found. The rise from the adsorbed complex is unknown."}, {"member": "bare amorphous HfO₂", "note": "O* + Htfac → O–H* + tfac*. tfac is trifluoroacetylacetonate. H goes to a bridging O that isn't bonded to that Hf atom. The path starts with the molecule's hydrogen bond already open. A path with no barrier was found. The rise from the adsorbed complex is unknown."}, {"member": "bare bixbyite In₂O₃(111)", "note": "O* + Htfac → O–H* + tfac*. tfac is trifluoroacetylacetonate. H goes to a bridging O of the same In atom. A path with no barrier was found. The rise from the adsorbed complex is unknown."}, {"member": "bare monoclinic HfO₂(-111)", "note": "O* + Htfac → O–H* + tfac*. tfac is trifluoroacetylacetonate. H goes to a bridging O of the same Hf atom. A path with no barrier was found. The rise from the adsorbed complex is unknown."}, {"member": "bare monoclinic ZrO₂(-111)", "note": "O* + Htfac → O–H* + tfac*. tfac is trifluoroacetylacetonate. H goes to a bridging O of the same Zr atom. A path with no barrier was found. The rise from the adsorbed complex is unknown."}, {"member": "bare rutile SnO₂(110)", "note": "O* + Htfac → O–H* + tfac*. tfac is trifluoroacetylacetonate. H goes to a bridging O that isn't bonded to that Sn atom. The path starts with the molecule's hydrogen bond already open. A path with no barrier was found. The rise from the adsorbed complex is unknown."}, {"member": "bare rutile TiO₂(110)", "note": "O* + Htfac → O–H* + tfac*. tfac is trifluoroacetylacetonate. H goes to a bridging O that isn't bonded to that Ti atom. Its own record lists a doubt. It counts from the gas bound at another site.", "r²SCAN+rVV10": 0.26, "HSE06-D3(BJ)": 0.24, "rev-vdW-DF2": 0.24, "RPBE": 0.61, "ωB97M-V": 0.24}, {"member": "bare wurtzite ZnO(10-10)", "note": "O* + Htfac → O–H* + tfac*. tfac is trifluoroacetylacetonate. H goes to a bridging O of the same Zn atom. The H–O bond is already made at the path's start, and its forming may have a barrier. DFT also followed a path whose top lies 0.66 eV lower. Only a later part of the step has a saddle."}, {"member": "bare α-MoO₃(010)", "note": "No reliable value was found."}, {"member": "bare β-Ga₂O₃(010)", "note": "O* + Htfac → O–H* + tfac*. tfac is trifluoroacetylacetonate. H goes to a bridging O of the same Ga atom. It's on the prepared surface, which can rebuild to a lower form. A path with no barrier was found. The rise from the adsorbed complex is unknown."}], "agreement": {"margin": 0.03, "all methods but RPBE": {"on_each_member's_sign": {"agree": 2, "disagree": 0}, "on_each_pair's_order": {"agree": 1, "disagree": 0}}, "all methods": {"on_each_member's_sign": {"agree": 2, "disagree": 0}, "on_each_pair's_order": {"agree": 1, "disagree": 0}}, "HSE06-D3(BJ) against r²SCAN+rVV10": {"on_each_member's_sign": {"agree": 2, "disagree": 0}, "on_each_pair's_order": {"agree": 1, "disagree": 0}, "mean_difference": -0.035, "mean_absolute_difference_as_percent_of_the_mean_size": 3.9, "mean_absolute_difference_in_changes_between_members_as_percent_of_their_mean_size": 2.4}, "rev-vdW-DF2 against r²SCAN+rVV10": {"on_each_member's_sign": {"agree": 2, "disagree": 0}, "on_each_pair's_order": {"agree": 1, "disagree": 0}, "mean_difference": -0.045, "mean_absolute_difference_as_percent_of_the_mean_size": 5.0, "mean_absolute_difference_in_changes_between_members_as_percent_of_their_mean_size": 3.9}, "ωB97M-V against r²SCAN+rVV10": {"on_each_member's_sign": {"agree": 2, "disagree": 0}, "on_each_pair's_order": {"agree": 1, "disagree": 0}, "mean_difference": -0.03, "mean_absolute_difference_as_percent_of_the_mean_size": 3.4, "mean_absolute_difference_in_changes_between_members_as_percent_of_their_mean_size": 1.6}, "RPBE against r²SCAN+rVV10": {"on_each_member's_sign": {"agree": 2, "disagree": 0}, "on_each_pair's_order": {"agree": 1, "disagree": 0}, "mean_difference": 0.0, "mean_absolute_difference_as_percent_of_the_mean_size": 39.1, "mean_absolute_difference_in_changes_between_members_as_percent_of_their_mean_size": 55.1}}}, {"quantity": "the saddle's energy from the gas, in eV", "methods_and_checks": ["A model of a step in thermal atomic layer etching. Materials and reagents are varied systematically, so this pair needn't be a known or workable etch. A star marks what is bound to the surface. Each gas is the one written molecule, though some would condense or form dimers, as those of Al and Ga do strongly. Plane-wave PAW DFT on slabs in the DFT code, with no zero-point terms. A learned potential proposed the structures, r²SCAN+rVV10 converged them, and any other method is a single point on those. This sort of step hasn't been checked against measurements on surfaces. RPBE has no dispersion term, so can put a state that dispersion binds, as it does a large adsorbed molecule, far too high. The methods' agreement is therefore also counted without it. A search with twice the effort and another seed led DFT to a highest saddle or a product over 0.1 eV lower in 8 of 28 repeated cases (by up to 1.19 eV), and to another sort of outcome in 3. On bare oxides alone, it found a lower one in 4 of 7."], "members": [{"member": "amorphous SiO₂ with 1.4 free OH per nm²", "note": "O* + Htfac → O–H* + tfac*. tfac is trifluoroacetylacetonate. H goes to a bridging O of the same Si atom. No path was converged up to one of its minima, so a higher saddle may lie there. The reacting Si is in a strained three-membered ring, so it's probably more reactive than most of a silica surface. It's on the prepared surface, which can rebuild to a lower form. Its own record lists a doubt.", "r²SCAN+rVV10": 0.08, "HSE06-D3(BJ)": 0.12, "rev-vdW-DF2": 0.22, "RPBE": 1.18, "ωB97M-V": 0.03}, {"member": "bare MgO(100)", "note": "O* + Htfac → O–H* + tfac*. tfac is trifluoroacetylacetonate. H goes to a bridging O of the same Mg atom. A path with no barrier was found."}, {"member": "bare amorphous HfO₂", "note": "O* + Htfac → O–H* + tfac*. tfac is trifluoroacetylacetonate. H goes to a bridging O that isn't bonded to that Hf atom. The path starts with the molecule's hydrogen bond already open. A path with no barrier was found."}, {"member": "bare bixbyite In₂O₃(111)", "note": "O* + Htfac → O–H* + tfac*. tfac is trifluoroacetylacetonate. H goes to a bridging O of the same In atom. A path with no barrier was found."}, {"member": "bare monoclinic HfO₂(-111)", "note": "O* + Htfac → O–H* + tfac*. tfac is trifluoroacetylacetonate. H goes to a bridging O of the same Hf atom. A path with no barrier was found."}, {"member": "bare monoclinic ZrO₂(-111)", "note": "O* + Htfac → O–H* + tfac*. tfac is trifluoroacetylacetonate. H goes to a bridging O of the same Zr atom. A path with no barrier was found."}, {"member": "bare rutile SnO₂(110)", "note": "O* + Htfac → O–H* + tfac*. tfac is trifluoroacetylacetonate. H goes to a bridging O that isn't bonded to that Sn atom. The path starts with the molecule's hydrogen bond already open. A path with no barrier was found."}, {"member": "bare rutile TiO₂(110)", "note": "O* + Htfac → O–H* + tfac*. tfac is trifluoroacetylacetonate. H goes to a bridging O that isn't bonded to that Ti atom. Its own record lists a doubt.", "r²SCAN+rVV10": -1.24, "HSE06-D3(BJ)": -1.2, "rev-vdW-DF2": -0.93, "RPBE": 0.61, "ωB97M-V": -1.35}, {"member": "bare wurtzite ZnO(10-10)", "note": "O* + Htfac → O–H* + tfac*. tfac is trifluoroacetylacetonate. H goes to a bridging O of the same Zn atom. The H–O bond is already made at the path's start, and its forming may have a barrier. DFT also followed a path whose top lies 0.66 eV lower. Its path's highest saddle is another motion's."}, {"member": "bare α-MoO₃(010)", "note": "No reliable value was found."}, {"member": "bare β-Ga₂O₃(010)", "note": "O* + Htfac → O–H* + tfac*. tfac is trifluoroacetylacetonate. H goes to a bridging O of the same Ga atom. It's on the prepared surface, which can rebuild to a lower form. A path with no barrier was found."}], "agreement": {"margin": 0.03, "all methods but RPBE": {"on_each_member's_sign": {"agree": 1, "disagree": 0, "too_close_to_tell": 1}, "on_each_pair's_order": {"agree": 1, "disagree": 0}}, "all methods": {"on_each_member's_sign": {"agree": 0, "disagree": 1, "too_close_to_tell": 1}, "on_each_pair's_order": {"agree": 1, "disagree": 0}}, "HSE06-D3(BJ) against r²SCAN+rVV10": {"on_each_member's_sign": {"agree": 2, "disagree": 0}, "on_each_pair's_order": {"agree": 1, "disagree": 0}, "mean_difference": 0.04, "mean_absolute_difference_as_percent_of_the_mean_size": 6.1, "mean_absolute_difference_in_changes_between_members_as_percent_of_their_mean_size": 0.0}, "rev-vdW-DF2 against r²SCAN+rVV10": {"on_each_member's_sign": {"agree": 2, "disagree": 0}, "on_each_pair's_order": {"agree": 1, "disagree": 0}, "mean_difference": 0.225, "mean_absolute_difference_as_percent_of_the_mean_size": 34.1, "mean_absolute_difference_in_changes_between_members_as_percent_of_their_mean_size": 12.9}, "ωB97M-V against r²SCAN+rVV10": {"on_each_member's_sign": {"agree": 1, "disagree": 0, "too_close_to_tell": 1}, "on_each_pair's_order": {"agree": 1, "disagree": 0}, "mean_difference": -0.08, "mean_absolute_difference_as_percent_of_the_mean_size": 12.1, "mean_absolute_difference_in_changes_between_members_as_percent_of_their_mean_size": 4.5}, "RPBE against r²SCAN+rVV10": {"on_each_member's_sign": {"agree": 1, "disagree": 1}, "on_each_pair's_order": {"agree": 1, "disagree": 0}, "mean_difference": 1.48, "mean_absolute_difference_as_percent_of_the_mean_size": 223.5, "mean_absolute_difference_in_changes_between_members_as_percent_of_their_mean_size": 56.8}}}, {"quantity": "the adsorption energy, in eV", "methods_and_checks": ["A model of a step in thermal atomic layer etching. Materials and reagents are varied systematically, so this pair needn't be a known or workable etch. A star marks what is bound to the surface. Each gas is the one written molecule, though some would condense or form dimers, as those of Al and Ga do strongly. Plane-wave PAW DFT on slabs in the DFT code, with no zero-point terms. A learned potential proposed the structures, r²SCAN+rVV10 converged them, and any other method is a single point on those. This sort of step hasn't been checked against measurements on surfaces. RPBE has no dispersion term, so can put a state that dispersion binds, as it does a large adsorbed molecule, far too high. The methods' agreement is therefore also counted without it. A search with twice the effort and another seed led DFT to a highest saddle or a product over 0.1 eV lower in 8 of 28 repeated cases (by up to 1.19 eV), and to another sort of outcome in 3. On bare oxides alone, it found a lower one in 4 of 7."], "members": [{"member": "amorphous SiO₂ with 1.4 free OH per nm²", "note": "O* + Htfac → O–H* + tfac*. tfac is trifluoroacetylacetonate. The reacting Si is in a strained three-membered ring, so it's probably more reactive than most of a silica surface. It's on the prepared surface, which can rebuild to a lower form. Its own record lists a doubt.", "r²SCAN+rVV10": -1.45, "HSE06-D3(BJ)": -1.36, "rev-vdW-DF2": -1.24, "RPBE": 0.08, "ωB97M-V": -1.46}, {"member": "bare MgO(100)", "note": "O* + Htfac → O–H* + tfac*. tfac is trifluoroacetylacetonate.", "r²SCAN+rVV10": -0.93, "HSE06-D3(BJ)": -1.0, "rev-vdW-DF2": -0.69, "RPBE": 0.32, "ωB97M-V": -0.96}, {"member": "bare amorphous HfO₂", "note": "O* + Htfac → O–H* + tfac*. tfac is trifluoroacetylacetonate. Its own record lists a doubt.", "r²SCAN+rVV10": -1.78, "HSE06-D3(BJ)": -1.71, "rev-vdW-DF2": -1.47, "RPBE": -0.31, "ωB97M-V": -1.85}, {"member": "bare bixbyite In₂O₃(111)", "note": "O* + Htfac → O–H* + tfac*. tfac is trifluoroacetylacetonate. ", "r²SCAN+rVV10": -1.39, "HSE06-D3(BJ)": -1.2, "rev-vdW-DF2": -0.96, "RPBE": 0.39, "ωB97M-V": -1.4}, {"member": "bare monoclinic HfO₂(-111)", "note": "O* + Htfac → O–H* + tfac*. tfac is trifluoroacetylacetonate. ", "r²SCAN+rVV10": -1.54, "HSE06-D3(BJ)": -1.45, "rev-vdW-DF2": -1.19, "RPBE": 0.28, "ωB97M-V": -1.62}, {"member": "bare monoclinic ZrO₂(-111)", "note": "O* + Htfac → O–H* + tfac*. tfac is trifluoroacetylacetonate. ", "r²SCAN+rVV10": -1.42, "HSE06-D3(BJ)": -1.37, "rev-vdW-DF2": -1.11, "RPBE": 0.28, "ωB97M-V": -1.54}, {"member": "bare rutile SnO₂(110)", "note": "O* + Htfac → O–H* + tfac*. tfac is trifluoroacetylacetonate. Its own record lists a doubt.", "r²SCAN+rVV10": -1.95, "HSE06-D3(BJ)": -1.75, "rev-vdW-DF2": -1.46, "RPBE": 0.11, "ωB97M-V": -2.07}, {"member": "bare rutile TiO₂(110)", "note": "O* + Htfac → O–H* + tfac*. tfac is trifluoroacetylacetonate. Its own record lists a doubt.", "r²SCAN+rVV10": -1.5, "HSE06-D3(BJ)": -1.44, "rev-vdW-DF2": -1.17, "RPBE": 0.36, "ωB97M-V": -1.59}, {"member": "bare wurtzite ZnO(10-10)", "note": "O* + Htfac → O–H* + tfac*. tfac is trifluoroacetylacetonate. Its own record lists a doubt. Its path starts with one bond already parted, for which no saddle was located.", "r²SCAN+rVV10": -1.47, "HSE06-D3(BJ)": -1.27, "rev-vdW-DF2": -1.1, "RPBE": 0.22, "ωB97M-V": -1.43}, {"member": "bare α-MoO₃(010)", "note": "O* + Htfac → O–H* + tfac*. tfac is trifluoroacetylacetonate. HSE06-D3(BJ) is less sure here. Its own record lists a doubt.", "r²SCAN+rVV10": -0.42, "HSE06-D3(BJ)": -0.4, "rev-vdW-DF2": -0.31, "RPBE": 0.22}, {"member": "bare β-Ga₂O₃(010)", "note": "O* + Htfac → O–H* + tfac*. tfac is trifluoroacetylacetonate. It's on the prepared surface, which can rebuild to a lower form.", "r²SCAN+rVV10": -1.8, "HSE06-D3(BJ)": -1.54, "rev-vdW-DF2": -1.32, "RPBE": 0.13, "ωB97M-V": -1.77}], "agreement": {"margin": 0.03, "all methods but RPBE": {"on_each_member's_sign": {"agree": 11, "disagree": 0}, "on_each_pair's_order": {"agree": 44, "disagree": 4, "too_close_to_tell": 7}}, "all methods": {"on_each_member's_sign": {"agree": 1, "disagree": 10}, "on_each_pair's_order": {"agree": 29, "disagree": 16, "too_close_to_tell": 10}}, "HSE06-D3(BJ) against r²SCAN+rVV10": {"on_each_member's_sign": {"agree": 11, "disagree": 0}, "on_each_pair's_order": {"agree": 48, "disagree": 1, "too_close_to_tell": 6}, "mean_difference": 0.105, "mean_absolute_difference_as_percent_of_the_mean_size": 8.3, "mean_absolute_difference_in_changes_between_members_as_percent_of_their_mean_size": 24.6}, "rev-vdW-DF2 against r²SCAN+rVV10": {"on_each_member's_sign": {"agree": 11, "disagree": 0}, "on_each_pair's_order": {"agree": 45, "disagree": 2, "too_close_to_tell": 8}, "mean_difference": 0.33, "mean_absolute_difference_as_percent_of_the_mean_size": 23.2, "mean_absolute_difference_in_changes_between_members_as_percent_of_their_mean_size": 29.5}, "ωB97M-V against r²SCAN+rVV10": {"on_each_member's_sign": {"agree": 10, "disagree": 0}, "on_each_pair's_order": {"agree": 37, "disagree": 1, "too_close_to_tell": 7}, "mean_difference": -0.046, "mean_absolute_difference_as_percent_of_the_mean_size": 3.9, "mean_absolute_difference_in_changes_between_members_as_percent_of_their_mean_size": 22.2}, "RPBE against r²SCAN+rVV10": {"on_each_member's_sign": {"agree": 1, "disagree": 10}, "on_each_pair's_order": {"agree": 32, "disagree": 13, "too_close_to_tell": 10}, "mean_difference": 1.61, "mean_absolute_difference_as_percent_of_the_mean_size": 113.3, "mean_absolute_difference_in_changes_between_members_as_percent_of_their_mean_size": 92.6}}}, {"quantity": "the reaction energy, in eV", "methods_and_checks": ["A model of a step in thermal atomic layer etching. Materials and reagents are varied systematically, so this pair needn't be a known or workable etch. A star marks what is bound to the surface. Each gas is the one written molecule, though some would condense or form dimers, as those of Al and Ga do strongly. Plane-wave PAW DFT on slabs in the DFT code, with no zero-point terms. A learned potential proposed the structures, r²SCAN+rVV10 converged them, and any other method is a single point on those. This sort of step hasn't been checked against measurements on surfaces. RPBE has no dispersion term, so can put a state that dispersion binds, as it does a large adsorbed molecule, far too high. The methods' agreement is therefore also counted without it. A search with twice the effort and another seed led DFT to a highest saddle or a product over 0.1 eV lower in 8 of 28 repeated cases (by up to 1.19 eV), and to another sort of outcome in 3. On bare oxides alone, it found a lower one in 4 of 7."], "members": [{"member": "amorphous SiO₂ with 1.4 free OH per nm²", "note": "O* + Htfac → O–H* + tfac*. tfac is trifluoroacetylacetonate. The reacting Si is in a strained three-membered ring, so it's probably more reactive than most of a silica surface. It's on the prepared surface, which can rebuild to a lower form. The surface after is in the lowest form that was found with the ligand on that atom, and not the path's own. The surface's own O may have changed sites or bonds in it. Its own record lists a doubt. ", "r²SCAN+rVV10": -2.35, "rev-vdW-DF2": -1.97, "RPBE": -0.6, "HSE06-D3(BJ)": -2.3, "ωB97M-V": -2.31}, {"member": "bare MgO(100)", "note": "O* + Htfac → O–H* + tfac*. tfac is trifluoroacetylacetonate.", "r²SCAN+rVV10": -1.79, "HSE06-D3(BJ)": -1.82, "rev-vdW-DF2": -1.35, "RPBE": -0.06, "ωB97M-V": -1.81}, {"member": "bare amorphous HfO₂", "note": "O* + Htfac → O–H* + tfac*. tfac is trifluoroacetylacetonate. The surface after is in the lowest form that was found with the ligand on that atom, and not the path's own. The surface's own O may have changed sites or bonds in it. Its own record lists a doubt.", "r²SCAN+rVV10": -3.31, "rev-vdW-DF2": -2.83, "RPBE": -1.54, "HSE06-D3(BJ)": -3.29, "ωB97M-V": -3.45}, {"member": "bare bixbyite In₂O₃(111)", "note": "O* + Htfac → O–H* + tfac*. tfac is trifluoroacetylacetonate. It's to the lowest product that was found, and not the path's own. In that product the ligand is mainly on another metal atom than the reacting one.", "r²SCAN+rVV10": -2.92, "HSE06-D3(BJ)": -2.76, "rev-vdW-DF2": -2.27, "RPBE": -0.87, "ωB97M-V": -3.04}, {"member": "bare monoclinic HfO₂(-111)", "note": "O* + Htfac → O–H* + tfac*. tfac is trifluoroacetylacetonate. The surface after is in the lowest form that was found with the ligand on that atom, and not the path's own. The surface's own O may have changed sites or bonds in it.", "r²SCAN+rVV10": -3.02, "rev-vdW-DF2": -2.48, "RPBE": -0.81, "HSE06-D3(BJ)": -2.91, "ωB97M-V": -3.19}, {"member": "bare monoclinic ZrO₂(-111)", "note": "O* + Htfac → O–H* + tfac*. tfac is trifluoroacetylacetonate. The surface after is in the lowest form that was found with the ligand on that atom, and not the path's own. The surface's own O may have changed sites or bonds in it.", "r²SCAN+rVV10": -2.8, "rev-vdW-DF2": -2.34, "RPBE": -0.86, "HSE06-D3(BJ)": -2.75, "ωB97M-V": -2.99}, {"member": "bare rutile SnO₂(110)", "note": "O* + Htfac → O–H* + tfac*. tfac is trifluoroacetylacetonate. Its own record lists a doubt.", "r²SCAN+rVV10": -3.18, "HSE06-D3(BJ)": -3.07, "rev-vdW-DF2": -2.49, "RPBE": -0.95, "ωB97M-V": -3.41}, {"member": "bare rutile TiO₂(110)", "note": "O* + Htfac → O–H* + tfac*. tfac is trifluoroacetylacetonate. Its own record lists a doubt.", "r²SCAN+rVV10": -2.2, "HSE06-D3(BJ)": -2.2, "rev-vdW-DF2": -1.76, "RPBE": -0.11, "ωB97M-V": -2.33}, {"member": "bare wurtzite ZnO(10-10)", "note": "O* + Htfac → O–H* + tfac*. tfac is trifluoroacetylacetonate. The surface after is in the lowest form that was found with the ligand on that atom, and not the path's own. The surface's own O may have changed sites or bonds in it. Its own record lists a doubt.", "r²SCAN+rVV10": -2.49, "rev-vdW-DF2": -2.06, "RPBE": -0.97, "HSE06-D3(BJ)": -2.36, "ωB97M-V": -2.6}, {"member": "bare α-MoO₃(010)", "note": "O* + Htfac → O–H* + tfac*. tfac is trifluoroacetylacetonate. HSE06-D3(BJ) is less sure here. Its own record lists a doubt.", "r²SCAN+rVV10": 0.13, "HSE06-D3(BJ)": 0.34, "rev-vdW-DF2": 0.37, "RPBE": 1.9}, {"member": "bare β-Ga₂O₃(010)", "note": "O* + Htfac → O–H* + tfac*. tfac is trifluoroacetylacetonate. It's on the prepared surface, which can rebuild to a lower form. The surface after is in the lowest form that was found with the ligand on that atom, and not the path's own. The surface's own O may have changed sites or bonds in it. In that form, 1 of the surface's own O has changed site. That state's energy includes this, on which the methods can differ much.", "r²SCAN+rVV10": -3.62, "rev-vdW-DF2": -3.06, "RPBE": -1.94, "HSE06-D3(BJ)": -3.57, "ωB97M-V": -3.76}], "agreement": {"margin": 0.03, "all methods but RPBE": {"on_each_member's_sign": {"agree": 11, "disagree": 0}, "on_each_pair's_order": {"agree": 52, "disagree": 1, "too_close_to_tell": 2}}, "all methods": {"on_each_member's_sign": {"agree": 11, "disagree": 0}, "on_each_pair's_order": {"agree": 46, "disagree": 6, "too_close_to_tell": 3}}, "rev-vdW-DF2 against r²SCAN+rVV10": {"on_each_member's_sign": {"agree": 11, "disagree": 0}, "on_each_pair's_order": {"agree": 53, "disagree": 1, "too_close_to_tell": 1}, "mean_difference": 0.483, "mean_absolute_difference_as_percent_of_the_mean_size": 19.1, "mean_absolute_difference_in_changes_between_members_as_percent_of_their_mean_size": 13.4}, "HSE06-D3(BJ) against r²SCAN+rVV10": {"on_each_member's_sign": {"agree": 11, "disagree": 0}, "on_each_pair's_order": {"agree": 54, "disagree": 0, "too_close_to_tell": 1}, "mean_difference": 0.0782, "mean_absolute_difference_as_percent_of_the_mean_size": 3.3, "mean_absolute_difference_in_changes_between_members_as_percent_of_their_mean_size": 8.0}, "ωB97M-V against r²SCAN+rVV10": {"on_each_member's_sign": {"agree": 10, "disagree": 0}, "on_each_pair's_order": {"agree": 44, "disagree": 0, "too_close_to_tell": 1}, "mean_difference": -0.121, "mean_absolute_difference_as_percent_of_the_mean_size": 4.7, "mean_absolute_difference_in_changes_between_members_as_percent_of_their_mean_size": 13.3}, "RPBE against r²SCAN+rVV10": {"on_each_member's_sign": {"agree": 11, "disagree": 0}, "on_each_pair's_order": {"agree": 48, "disagree": 5, "too_close_to_tell": 2}, "mean_difference": 1.89, "mean_absolute_difference_as_percent_of_the_mean_size": 74.6, "mean_absolute_difference_in_changes_between_members_as_percent_of_their_mean_size": 25.5}}}]}